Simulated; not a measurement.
{"subject": "A substitution in water: the Ge–O bond of Ge(OH)₃–OH, attacked in water by water, with 3 further water molecules", "context": "The molecule can be a dissolved product of etching. The etchant is met in rinses and every aqueous bath. Clusters and etchants are crossed systematically, so this needn't be a workable etch, and one step's rate isn't a film's etch rate.", "cluster_smiles": "[OH][Ge:1]([OH])([OH])[OH:2]", "etchant_smiles": "[OH2:3]", "numbered_atoms": "1 is the centre, 2 leaves it, and 3 or an atom like it attacks. Protons on N, O, S and halogens are free to move, so the names are of the starting forms.", "total_charge": 0, "method": {"search": "A learned potential (OrbMol-v2), with a correction for the solvent that we fitted to DFT, searched at random for the complexes, intermediates and saddles, with protons passing directly or by way of the other molecules. It kept only paths on which the named etchant breaks the named bond, though a water may bind the centre too, and which leave the cluster's other bonds whole. So an attack by another of the molecules, on another bond or on a capping group may be faster. Most of that search ran on a quicker network that we taught to copy the potential, which then refined the lowest. All structures are closed shells, so no path by way of radicals, or of the solid's own electrons and holes, was searched.", "structures_and_vibrations": "B3LYP-D4 in PySCF, in a C-PCM continuum of water with SMD's radii (but at least 2 Å for metals), then converged the lowest candidates, followed each saddle downhill to both its ends by relaxations in short steps, and gave the vibrations, by differences of its forces. Its basis is def2-SVP on H to F, and def2-TZVP on heavier atoms without the main groups' f functions, with diffuse functions on N, chalcogens and halogens. Every structure, vibration and energy here is from DFT or beyond. ", "energies": "Final energies are single points by PySCF, in the def2-TZVPD basis with density fitting, in SMD's continuum of water at 25 °C, with SMD18's radii for Br and I and at least 2 Å for each metal. Elements past Kr have def2's scalar-relativistic core potentials, and there is no other relativity, no spin–orbit coupling and no counterpoise correction. The second continuum is C-PCM, with 1.2 times the van der Waals radii (1.32 Å for H, and at least 2.4 Å for metals) and no surface tensions. The values in a vacuum are on the same structures. There most ions with two or more negative charges don't bind their last electrons, which only the basis holds in.", "charges_and_bond_orders": "Charges, Wiberg's bond orders (both in intrinsic atomic orbitals) and frontier levels are ωB97M-V's in SMD. Atoms are numbered by their lines in that point's own structure, and angles are in degrees.", "free_energies": "A free energy adds to each method's energy the zero-point and thermal terms of a rigid rotor and harmonic oscillator, with Grimme's free-rotor entropy for soft modes, at 1 mol/L. Each state is the lowest arrangement that was found for it, with no symmetry number or entropy of conformers, so values are for one bond. Changes of conformer and of hydrogen bonds, the moves of protons away from an intermediate's centre or within the reactants' and products' complexes, and a metal's uptake of water are all taken to be fast.", "barriers_and_rates": "The barrier is the largest rise in free energy along the path, from the separate reactants, their complex, or any intermediate that is reached before that rise's top. B3LYP-D4, with estimated thermal terms, judges which minima off the path are so reached. But where such a minimum seemed deep enough to raise the barrier, and its way in lay within about 30 kJ/mol of that top, ωB97M-V at 25 °C settles it for all methods. Every method's barrier is along the path that is lowest by ωB97M-V, which needn't be its own lowest. Rates are Eyring's, with no tunnelling or recrossing. The continuum is that of pure water at 25 °C at every temperature, which is a rough stand-in for a hot or concentrated bath, and its own entropy is counted in the energy. Bringing molecules together costs a gas's entropy here, so a barrier from the separate reactants probably grows too fast with temperature, by roughly 15 kJ/mol in 100 K, and these rates give no reliable activation energy."}, "known_errors": "These calculations missed their check against measurements, in every method. On 31 measured rates of molecules in water, ωB97M-V's barriers are 13 kJ/mol (17%) off on average, which is over a hundredfold in rate. It orders 49 of 53 clearly different pairs of molecules' rates rightly, but its differences are about as far off as the measured ones are large. Against 19 etch rates of Si, Ge and their compounds, each taken as one site's barrier, it's 27 kJ/mol (30%) off, and orders only 16 of 21 clear pairs rightly, so it doesn't predict selectivities. Its 22 activation energies are 30 kJ/mol (51%) too low on average. No molecule tested an oxidation, fluoride's attack on Si, or any bond of Si or Ge but Si–O, and nothing tested HfO₂, ZrO₂, a low-k film or any III–V compound but AlN. In our own tests, three new searches in place of the one, with an earlier and less thorough way of following them up, moved 102 barriers by 4 kJ/mol (6%) on average, 13 of them by over 10, and by at most 26. Converging and vibrating the structures again in a triple-zeta basis on every atom moved 21 smaller cases' barriers by 1.2 kJ/mol (1.4%) on average, and by at most 4. The forces leave out the grid's response. Adding it, on a finer grid, moved 34 structures' free energies by 0.3 kJ/mol on average (0.4% of a typical barrier), and by at most 3.", "separate_reactants": {"about": "The zero of every level is the cluster alone at 1 mol/L, and the etchant together with its waters at 13.8 mol/L, which is pure water's 55.3 shared among such clusters, each in the continuum.", "cluster": {"centre": "Ge2", "centre's_charge": 1.8, "centre's_neighbours": [{"atoms": "Ge2–O5", "group": "OH, which leaves", "length_ang": 1.774, "bond_order": 0.78, "charge": -0.87, "hydrogen_bonds_accepted": 0}, {"atoms": "Ge2–O1", "group": "OH", "length_ang": 1.774, "bond_order": 0.78, "charge": -0.87, "hydrogen_bonds_accepted": 0, "angle_from_the_leaving_atom": 101}, {"atoms": "Ge2–O3", "group": "OH", "length_ang": 1.774, "bond_order": 0.78, "charge": -0.87, "hydrogen_bonds_accepted": 0, "angle_from_the_leaving_atom": 114}, {"atoms": "Ge2–O4", "group": "OH", "length_ang": 1.774, "bond_order": 0.78, "charge": -0.87, "hydrogen_bonds_accepted": 0, "angle_from_the_leaving_atom": 114}], "highest_filled_eV": -11.52, "lowest_empty_eV": 0.446}, "etchant_with_its_waters": {"molecules": "4 H₂O", "highest_filled_eV": -11.552}}, "mechanism": "associative: the centre takes a new group, and the bond breaks afterwards", "lowest_path_found": [{"point": "the reactants' complex", "molecules": "GeH₄O₄ + 4 H₂O", "free_energy_at_25_C_kJ_per_mol": {"ωB97M-V": 13.8, "PBE0-D3(BJ)": 9.8, "r²SCAN-D4": 8.6, "LC-ωPBE-D3(BJ)": 16.8, "ωB97M-V in C-PCM": 12.0}, "energy_without_thermal_terms_by_ωB97M-V_kJ_per_mol": -41.6, "centre": "Ge2", "centre's_charge": 1.78, "centre's_neighbours": [{"atoms": "Ge2–O5", "group": "OH, which leaves", "length_ang": 1.773, "bond_order": 0.78, "charge": -0.87, "hydrogen_bonds_accepted": 0}, {"atoms": "Ge2–O1", "group": "OH", "length_ang": 1.771, "bond_order": 0.78, "charge": -0.9, "hydrogen_bonds_accepted": 0, "angle_from_the_leaving_atom": 102}, {"atoms": "Ge2–O3", "group": "OH", "length_ang": 1.776, "bond_order": 0.77, "charge": -0.9, "hydrogen_bonds_accepted": 0, "angle_from_the_leaving_atom": 108}, {"atoms": "Ge2–O4", "group": "OH", "length_ang": 1.778, "bond_order": 0.77, "charge": -0.9, "hydrogen_bonds_accepted": 0, "angle_from_the_leaving_atom": 109}]}, {"point": "saddle 1", "what": "Between the two ends of its descents, Ge2–O7 forms.", "unstable_mode_per_cm": "45i", "that_mode_mostly_changes": ["Ge2–O7"], "free_energy_at_25_C_kJ_per_mol": {"ωB97M-V": 32.8, "PBE0-D3(BJ)": 35.7, "r²SCAN-D4": 29.1, "LC-ωPBE-D3(BJ)": 38.8, "ωB97M-V in C-PCM": 32.3}, "energy_without_thermal_terms_by_ωB97M-V_kJ_per_mol": -22.4, "centre": "Ge2", "centre's_charge": 1.76, "centre's_neighbours": [{"atoms": "Ge2–O5", "group": "OH, which leaves", "length_ang": 1.798, "bond_order": 0.72, "charge": -0.84, "hydrogen_bonds_accepted": 1}, {"atoms": "Ge2–O1", "group": "OH", "length_ang": 1.776, "bond_order": 0.78, "charge": -0.86, "hydrogen_bonds_accepted": 0, "angle_from_the_leaving_atom": 118}, {"atoms": "Ge2–O3", "group": "OH", "length_ang": 1.798, "bond_order": 0.73, "charge": -0.89, "hydrogen_bonds_accepted": 0, "angle_from_the_leaving_atom": 104}, {"atoms": "Ge2–O4", "group": "OH", "length_ang": 1.789, "bond_order": 0.73, "charge": -0.83, "hydrogen_bonds_accepted": 1, "angle_from_the_leaving_atom": 114}, {"atoms": "Ge2–O7", "group": "OH₂", "length_ang": 2.474, "bond_order": 0.17, "charge": -0.76, "hydrogen_bonds_accepted": 0, "angle_from_the_leaving_atom": 79}]}, {"point": "intermediate 1", "what": "an adduct", "molecules": "GeH₆O₅ + 3 H₂O", "free_energy_at_25_C_kJ_per_mol": {"ωB97M-V": 30.8, "PBE0-D3(BJ)": 34.7, "r²SCAN-D4": 24.4, "LC-ωPBE-D3(BJ)": 37.0, "ωB97M-V in C-PCM": 28.8}, "energy_without_thermal_terms_by_ωB97M-V_kJ_per_mol": -27.2, "centre": "Ge2", "centre's_charge": 1.74, "centre's_neighbours": [{"atoms": "Ge2–O5", "group": "OH, which leaves", "length_ang": 1.799, "bond_order": 0.73, "charge": -0.89, "hydrogen_bonds_accepted": 0}, {"atoms": "Ge2–O1", "group": "OH", "length_ang": 1.842, "bond_order": 0.66, "charge": -0.92, "hydrogen_bonds_accepted": 0, "angle_from_the_leaving_atom": 95}, {"atoms": "Ge2–O3", "group": "OH", "length_ang": 1.802, "bond_order": 0.72, "charge": -0.89, "hydrogen_bonds_accepted": 0, "angle_from_the_leaving_atom": 120}, {"atoms": "Ge2–O4", "group": "OH", "length_ang": 1.81, "bond_order": 0.69, "charge": -0.85, "hydrogen_bonds_accepted": 1, "angle_from_the_leaving_atom": 120}, {"atoms": "Ge2–O7", "group": "OH₂", "length_ang": 2.073, "bond_order": 0.36, "charge": -0.71, "hydrogen_bonds_accepted": 0, "angle_from_the_leaving_atom": 86}]}, {"point": "saddle 2", "what": "Between the two ends of its descents, H20 moves from O9 to O8 and H21 moves from O3 to O9.", "unstable_mode_per_cm": "627i", "that_mode_mostly_changes": ["O8–H20", "O9–H20"], "free_energy_at_25_C_kJ_per_mol": {"ωB97M-V": 60.3, "PBE0-D3(BJ)": 53.8, "r²SCAN-D4": 39.3, "LC-ωPBE-D3(BJ)": 60.6, "ωB97M-V in C-PCM": 63.5}, "energy_without_thermal_terms_by_ωB97M-V_kJ_per_mol": 5.5, "note": "By ωB97M-V, with the thermal terms, it lies under a neighbouring minimum, and so is no barrier from that side.", "centre": "Ge2", "centre's_charge": 1.72, "centre's_neighbours": [{"atoms": "Ge2–O5", "group": "OH, which leaves", "length_ang": 1.841, "bond_order": 0.64, "charge": -0.85, "hydrogen_bonds_accepted": 1}, {"atoms": "Ge2–O1", "group": "OH", "length_ang": 1.813, "bond_order": 0.71, "charge": -0.89, "hydrogen_bonds_accepted": 0, "angle_from_the_leaving_atom": 118}, {"atoms": "Ge2–O3", "group": "OH", "length_ang": 1.917, "bond_order": 0.53, "charge": -0.85, "hydrogen_bonds_accepted": 1, "angle_from_the_leaving_atom": 90}, {"atoms": "Ge2–O4", "group": "OH", "length_ang": 1.871, "bond_order": 0.62, "charge": -0.93, "hydrogen_bonds_accepted": 0, "angle_from_the_leaving_atom": 93}, {"atoms": "Ge2–O6", "group": "OH", "length_ang": 1.832, "bond_order": 0.66, "charge": -0.86, "hydrogen_bonds_accepted": 1, "angle_from_the_leaving_atom": 117}], "other_changing_bonds": [{"atoms": "O3–H21", "length_ang": 1.47, "bond_order": 0.23}, {"atoms": "O8–H20", "length_ang": 1.244, "bond_order": 0.39}, {"atoms": "O9–H20", "length_ang": 1.18, "bond_order": 0.45}, {"atoms": "O9–H21", "length_ang": 1.049, "bond_order": 0.61}]}, {"point": "intermediate 2", "what": "an adduct", "molecules": "GeH₅O₅⁻ + H₃O⁺ + 2 H₂O", "free_energy_at_25_C_kJ_per_mol": {"ωB97M-V": 61.6, "PBE0-D3(BJ)": 57.2, "r²SCAN-D4": 44.1, "LC-ωPBE-D3(BJ)": 63.9, "ωB97M-V in C-PCM": 65.7}, "energy_without_thermal_terms_by_ωB97M-V_kJ_per_mol": -0.5, "centre": "Ge2", "centre's_charge": 1.72, "centre's_neighbours": [{"atoms": "Ge2–O5", "group": "OH, which leaves", "length_ang": 1.835, "bond_order": 0.66, "charge": -0.86, "hydrogen_bonds_accepted": 1}, {"atoms": "Ge2–O1", "group": "OH", "length_ang": 1.855, "bond_order": 0.61, "charge": -0.83, "hydrogen_bonds_accepted": 1, "angle_from_the_leaving_atom": 116}, {"atoms": "Ge2–O3", "group": "OH", "length_ang": 1.816, "bond_order": 0.71, "charge": -0.89, "hydrogen_bonds_accepted": 0, "angle_from_the_leaving_atom": 126}, {"atoms": "Ge2–O4", "group": "OH", "length_ang": 1.873, "bond_order": 0.62, "charge": -0.93, "hydrogen_bonds_accepted": 0, "angle_from_the_leaving_atom": 90}, {"atoms": "Ge2–O6", "group": "OH", "length_ang": 1.893, "bond_order": 0.57, "charge": -0.87, "hydrogen_bonds_accepted": 1, "angle_from_the_leaving_atom": 88}]}, {"point": "saddle 3", "what": "Between the two ends of its descents, H16 moves from O7 to O8 and H19 moves from O8 to O5.", "unstable_mode_per_cm": "624i", "that_mode_mostly_changes": ["O7–H16", "O8–H16"], "free_energy_at_25_C_kJ_per_mol": {"ωB97M-V": 60.9, "PBE0-D3(BJ)": 54.8, "r²SCAN-D4": 39.9, "LC-ωPBE-D3(BJ)": 61.7, "ωB97M-V in C-PCM": 65.7}, "energy_without_thermal_terms_by_ωB97M-V_kJ_per_mol": 5.4, "note": "By ωB97M-V, with the thermal terms, it lies under a neighbouring minimum, and so is no barrier from that side.", "centre": "Ge2", "centre's_charge": 1.71, "centre's_neighbours": [{"atoms": "Ge2–O5", "group": "OH, which leaves", "length_ang": 1.918, "bond_order": 0.54, "charge": -0.84, "hydrogen_bonds_accepted": 1}, {"atoms": "Ge2–O1", "group": "OH", "length_ang": 1.873, "bond_order": 0.62, "charge": -0.94, "hydrogen_bonds_accepted": 0, "angle_from_the_leaving_atom": 175}, {"atoms": "Ge2–O3", "group": "OH", "length_ang": 1.818, "bond_order": 0.71, "charge": -0.89, "hydrogen_bonds_accepted": 0, "angle_from_the_leaving_atom": 88}, {"atoms": "Ge2–O4", "group": "OH", "length_ang": 1.833, "bond_order": 0.66, "charge": -0.85, "hydrogen_bonds_accepted": 1, "angle_from_the_leaving_atom": 86}, {"atoms": "Ge2–O9", "group": "OH", "length_ang": 1.834, "bond_order": 0.66, "charge": -0.86, "hydrogen_bonds_accepted": 1, "angle_from_the_leaving_atom": 92}], "other_changing_bonds": [{"atoms": "O5–H19", "length_ang": 1.474, "bond_order": 0.22}, {"atoms": "O7–H16", "length_ang": 1.239, "bond_order": 0.4}, {"atoms": "O8–H16", "length_ang": 1.184, "bond_order": 0.45}, {"atoms": "O8–H19", "length_ang": 1.048, "bond_order": 0.61}]}, {"point": "intermediate 3", "what": "an adduct", "molecules": "GeH₆O₅ + 3 H₂O", "free_energy_at_25_C_kJ_per_mol": {"ωB97M-V": 32.1, "PBE0-D3(BJ)": 34.4, "r²SCAN-D4": 25.9, "LC-ωPBE-D3(BJ)": 37.5, "ωB97M-V in C-PCM": 32.3}, "energy_without_thermal_terms_by_ωB97M-V_kJ_per_mol": -25.8, "centre": "Ge2", "centre's_charge": 1.74, "centre's_neighbours": [{"atoms": "Ge2–O5", "group": "OH₂, which leaves", "length_ang": 2.193, "bond_order": 0.29, "charge": -0.72, "hydrogen_bonds_accepted": 0}, {"atoms": "Ge2–O1", "group": "OH", "length_ang": 1.79, "bond_order": 0.75, "charge": -0.87, "hydrogen_bonds_accepted": 0, "angle_from_the_leaving_atom": 85}, {"atoms": "Ge2–O3", "group": "OH", "length_ang": 1.82, "bond_order": 0.69, "charge": -0.91, "hydrogen_bonds_accepted": 0, "angle_from_the_leaving_atom": 177}, {"atoms": "Ge2–O4", "group": "OH", "length_ang": 1.801, "bond_order": 0.71, "charge": -0.84, "hydrogen_bonds_accepted": 1, "angle_from_the_leaving_atom": 84}, {"atoms": "Ge2–O7", "group": "OH", "length_ang": 1.803, "bond_order": 0.71, "charge": -0.85, "hydrogen_bonds_accepted": 1, "angle_from_the_leaving_atom": 83}]}, {"point": "saddle 4", "what": "Between the two ends of its descents, Ge2–O5 breaks.", "unstable_mode_per_cm": "30i", "that_mode_mostly_changes": ["Ge2–O5"], "free_energy_at_25_C_kJ_per_mol": {"ωB97M-V": 31.9, "PBE0-D3(BJ)": 35.1, "r²SCAN-D4": 28.6, "LC-ωPBE-D3(BJ)": 38.0, "ωB97M-V in C-PCM": 30.1}, "energy_without_thermal_terms_by_ωB97M-V_kJ_per_mol": -23.3, "note": "By ωB97M-V, with the thermal terms, it lies under a neighbouring minimum, and so is no barrier from that side.", "centre": "Ge2", "centre's_charge": 1.76, "centre's_neighbours": [{"atoms": "Ge2–O5", "group": "OH₂, which leaves", "length_ang": 2.48, "bond_order": 0.17, "charge": -0.76, "hydrogen_bonds_accepted": 0}, {"atoms": "Ge2–O1", "group": "OH", "length_ang": 1.785, "bond_order": 0.76, "charge": -0.87, "hydrogen_bonds_accepted": 0, "angle_from_the_leaving_atom": 78}, {"atoms": "Ge2–O3", "group": "OH", "length_ang": 1.796, "bond_order": 0.73, "charge": -0.89, "hydrogen_bonds_accepted": 0, "angle_from_the_leaving_atom": 173}, {"atoms": "Ge2–O4", "group": "OH", "length_ang": 1.785, "bond_order": 0.74, "charge": -0.83, "hydrogen_bonds_accepted": 1, "angle_from_the_leaving_atom": 78}, {"atoms": "Ge2–O7", "group": "OH", "length_ang": 1.791, "bond_order": 0.74, "charge": -0.84, "hydrogen_bonds_accepted": 1, "angle_from_the_leaving_atom": 82}]}, {"point": "the products' complex", "molecules": "GeH₄O₄ + 4 H₂O", "free_energy_at_25_C_kJ_per_mol": {"ωB97M-V": 12.3, "PBE0-D3(BJ)": 9.0, "r²SCAN-D4": 6.3, "LC-ωPBE-D3(BJ)": 15.4, "ωB97M-V in C-PCM": 10.7}, "energy_without_thermal_terms_by_ωB97M-V_kJ_per_mol": -42.2, "centre": "Ge2", "centre's_charge": 1.78, "centre's_neighbours": [{"atoms": "Ge2–O5", "group": "OH₂, which leaves", "length_ang": 3.56, "bond_order": 0, "charge": -0.75, "hydrogen_bonds_accepted": 2}, {"atoms": "Ge2–O1", "group": "OH", "length_ang": 1.771, "bond_order": 0.79, "charge": -0.89, "hydrogen_bonds_accepted": 0}, {"atoms": "Ge2–O3", "group": "OH", "length_ang": 1.776, "bond_order": 0.78, "charge": -0.9, "hydrogen_bonds_accepted": 0}, {"atoms": "Ge2–O4", "group": "OH", "length_ang": 1.772, "bond_order": 0.79, "charge": -0.87, "hydrogen_bonds_accepted": 0}, {"atoms": "Ge2–O8", "group": "OH", "length_ang": 1.783, "bond_order": 0.75, "charge": -0.87, "hydrogen_bonds_accepted": 1}]}], "barrier": {"at_25_C_kJ_per_mol": {"ωB97M-V": 61.6, "PBE0-D3(BJ)": 57.2, "r²SCAN-D4": 44.1, "LC-ωPBE-D3(BJ)": 63.9, "ωB97M-V in C-PCM": 65.7}, "range_over_the_methods_kJ_per_mol": 21.6, "that_range_as_percent_of_ωB97M-V's_barrier": 35, "by_ωB97M-V_it_runs": "from the separate reactants to intermediate 2", "its_parts_by_ωB97M-V_kJ_per_mol": {"energy_in_a_vacuum": -7.7, "the_continuum": 7.2, "zero_point_energy": 12.3, "thermal_enthalpy": -5.3, "minus_T_times_entropy": 55.0}, "the_same_rise_by_the_structures'_B3LYP-D4_kJ_per_mol": 55.1}, "rates": [{"celsius": 25, "barrier_by_ωB97M-V_kJ_per_mol": 61.6, "log10_of_the_rate_per_second_in_pure_water": {"ωB97M-V": 2.0, "PBE0-D3(BJ)": 2.8, "r²SCAN-D4": 5.1, "LC-ωPBE-D3(BJ)": 1.6, "ωB97M-V in C-PCM": 1.3}}, {"celsius": 80, "barrier_by_ωB97M-V_kJ_per_mol": 72.1, "log10_of_the_rate_per_second_in_pure_water": {"ωB97M-V": 2.2, "PBE0-D3(BJ)": 2.8, "r²SCAN-D4": 4.8, "LC-ωPBE-D3(BJ)": 1.9, "ωB97M-V in C-PCM": 1.5}}, {"celsius": 160, "barrier_by_ωB97M-V_kJ_per_mol": 88.2, "log10_of_the_rate_per_second_in_pure_water": {"ωB97M-V": 2.3, "PBE0-D3(BJ)": 2.9, "r²SCAN-D4": 4.5, "LC-ωPBE-D3(BJ)": 2.1, "ωB97M-V in C-PCM": 1.7}}], "another_path": {"mechanism": "associative: the centre takes a new group, and the bond breaks afterwards", "points": ["the reactants' complex", "saddle 1", "intermediate 1", {"point": "saddle 5", "what": "Between the two ends of its descents, H14 moves from O6 to O9, H17 moves from O7 to O6 and H21 moves from O9 to O5.", "unstable_mode_per_cm": "577i", "that_mode_mostly_changes": ["O5–H21", "O9–H21"], "free_energy_at_25_C_kJ_per_mol": {"ωB97M-V": 62.9, "PBE0-D3(BJ)": 58.0, "r²SCAN-D4": 44.5, "LC-ωPBE-D3(BJ)": 64.5, "ωB97M-V in C-PCM": 63.5}, "energy_without_thermal_terms_by_ωB97M-V_kJ_per_mol": 10.3, "centre": "Ge2", "centre's_charge": 1.73, "centre's_neighbours": [{"atoms": "Ge2–O5", "group": "OH, which leaves", "length_ang": 1.897, "bond_order": 0.54, "charge": -0.75, "hydrogen_bonds_accepted": 1}, {"atoms": "Ge2–O1", "group": "OH", "length_ang": 1.816, "bond_order": 0.72, "charge": -0.89, "hydrogen_bonds_accepted": 0, "angle_from_the_leaving_atom": 116}, {"atoms": "Ge2–O3", "group": "OH", "length_ang": 1.82, "bond_order": 0.68, "charge": -0.85, "hydrogen_bonds_accepted": 1, "angle_from_the_leaving_atom": 119}, {"atoms": "Ge2–O4", "group": "OH", "length_ang": 1.865, "bond_order": 0.63, "charge": -0.93, "hydrogen_bonds_accepted": 0, "angle_from_the_leaving_atom": 89}, {"atoms": "Ge2–O7", "group": "OH", "length_ang": 1.874, "bond_order": 0.6, "charge": -0.87, "hydrogen_bonds_accepted": 1, "angle_from_the_leaving_atom": 89}], "other_changing_bonds": [{"atoms": "O5–H21", "length_ang": 1.211, "bond_order": 0.41}, {"atoms": "O6–H14", "length_ang": 1.547, "bond_order": 0.19}, {"atoms": "O9–H14", "length_ang": 1.028, "bond_order": 0.65}, {"atoms": "O9–H21", "length_ang": 1.205, "bond_order": 0.42}]}, "intermediate 3", "saddle 4", "the products' complex"], "barrier_at_25_C_kJ_per_mol": {"ωB97M-V": 62.9, "PBE0-D3(BJ)": 58.0, "r²SCAN-D4": 44.5, "LC-ωPBE-D3(BJ)": 64.5, "ωB97M-V in C-PCM": 63.5}}, "other_saddles_or_held_points": {"about": "These are the structures' own B3LYP-D4 energies, with no thermal terms, above the reactants' complex. None is on the paths above.", "list": [{"between": ["the products' complex", "intermediate 2"], "is_a_saddle": true, "energy_kJ_per_mol": 56.0, "changing_bonds_ang": ["Ge–O 1.95", "O–H 1.50", "O–H 1.04", "O–H 1.19", "O–H 1.24"]}, {"between": ["the reactants' complex", "intermediate 2"], "is_a_saddle": true, "energy_kJ_per_mol": 56.5, "changing_bonds_ang": ["Ge–O 1.95", "O–H 1.24", "O–H 1.50", "O–H 1.04", "O–H 1.19"]}]}, "starts_in_the_search": 10355, "series": ["Ge(OH)₃ bound to a bridge or a halogen, in which what changes is the group that leaves", "Ge(OH)₃–OH with each etchant"], "structures_ang": {"the separate cluster": ["O -1.188 -0.665 1.137", "Ge -0.001 0.001 0.000", "O -0.141 1.752 -0.248", "O -0.185 -0.582 -1.666", "O 1.512 -0.502 0.778", "H -2.104 -0.480 0.869", "H -0.057 2.251 0.581", "H -0.133 -1.550 -1.727", "H 2.297 -0.224 0.277"], "the reactants' complex": ["O -1.675 0.494 1.650", "Ge -1.036 1.799 0.637", "O -1.262 1.500 -1.099", "O 0.656 2.189 1.019", "O -2.057 3.173 1.099", "O 0.758 -0.151 -1.948", "O 1.978 -0.159 0.498", "O -0.747 -2.366 -1.303", "O -0.119 -1.725 1.257", "H -1.145 -0.339 1.556", "H -0.537 0.936 -1.471", "H 1.239 1.403 0.870", "H -1.876 3.968 0.571", "H 1.375 -0.135 -1.177", "H 1.290 0.045 -2.733", "H 1.357 -0.818 0.896", "H 2.872 -0.418 0.768", "H -0.368 -3.189 -1.649", "H -0.193 -1.645 -1.685", "H -0.134 -2.471 1.875", "H -0.377 -2.089 0.369"], "saddle 1": ["O -0.164 -2.326 2.220", "Ge 0.347 -1.454 0.759", "O 1.618 -2.627 0.269", "O 1.317 0.037 0.949", "O -0.784 -1.435 -0.639", "O -0.503 0.946 -2.110", "O -1.404 0.082 1.594", "O 2.221 1.068 -1.486", "O -1.412 2.301 0.067", "H -0.821 -1.824 2.726", "H 2.102 -2.342 -0.522", "H 0.821 0.762 1.363", "H -0.582 -2.181 -1.230", "H 0.469 1.071 -2.016", "H -0.660 0.077 -1.678", "H -2.273 -0.344 1.518", "H -1.476 0.912 1.046", "H 2.586 1.954 -1.341", "H 2.002 0.732 -0.587", "H -2.281 2.691 -0.110", "H -1.122 1.898 -0.793"], "intermediate 1": ["O 0.608 2.803 1.568", "Ge 0.348 1.590 0.207", "O -1.171 2.275 -0.480", "O 0.207 0.200 1.359", "O 1.921 1.927 -0.599", "O -2.219 -1.211 -1.024", "O 0.051 0.176 -1.280", "O -0.511 -2.347 0.818", "O 1.499 -2.064 -1.059", "H 0.926 3.654 1.231", "H -1.444 3.038 0.053", "H 0.341 0.508 2.270", "H 1.998 1.470 -1.451", "H -1.809 -1.749 -0.307", "H -2.945 -0.730 -0.598", "H -0.857 -0.241 -1.240", "H 0.683 -0.598 -1.230", "H -0.265 -1.446 1.150", "H -0.644 -2.902 1.601", "H 0.911 -2.391 -0.341", "H 2.370 -1.962 -0.646"], "saddle 2": ["O 1.934 -0.187 -2.588", "Ge 0.713 0.167 -1.294", "O 1.401 -1.326 -0.307", "O 0.000 1.559 -2.321", "O 1.209 1.285 0.082", "O -0.936 -0.621 -1.171", "O -2.515 0.682 0.659", "O -0.312 0.669 2.180", "O 0.484 -1.608 2.018", "H 1.827 0.448 -3.314", "H 2.370 -1.337 -0.302", "H -0.845 1.862 -1.957", "H 1.066 2.204 -0.195", "H -1.215 0.689 1.750", "H -0.858 -1.497 -0.763", "H -2.040 0.200 -0.065", "H -0.246 -2.248 1.995", "H 0.289 1.034 1.466", "H -3.252 0.106 0.912", "H 0.042 -0.524 2.166", "H 0.885 -1.557 1.050"], "intermediate 2": ["O 0.965 -0.098 1.378", "Ge 1.181 -0.859 -0.300", "O 2.158 -2.385 -0.424", "O 2.719 0.152 -0.651", "O 0.302 -0.028 -1.680", "O -0.377 -1.897 -0.026", "O -2.593 -0.568 0.547", "O -0.471 2.466 -0.903", "O -1.131 1.362 1.326", "H 1.742 0.448 1.582", "H 3.087 -2.162 -0.593", "H 2.495 1.081 -0.815", "H -0.556 -0.458 -1.826", "H -3.090 -1.023 1.244", "H -0.210 -2.624 0.592", "H -1.800 -1.152 0.342", "H -1.828 0.642 1.064", "H -1.197 2.786 -1.461", "H -0.173 1.611 -1.312", "H -0.953 1.897 0.470", "H -0.268 0.808 1.446"], "saddle 3": ["O 0.204 0.666 2.579", "Ge 0.779 0.837 0.804", "O 2.004 2.132 1.163", "O 1.216 -0.943 0.818", "O 1.399 0.832 -1.011", "O -2.621 -0.782 0.191", "O -0.551 -2.147 -0.795", "O 0.118 -0.662 -2.579", "O -0.902 1.351 0.280", "H -0.255 1.466 2.876", "H 1.965 2.364 2.104", "H 1.080 -1.288 1.715", "H 1.517 1.735 -1.341", "H -1.400 -1.753 -0.435", "H -2.893 -1.043 1.084", "H -0.244 -1.446 -1.769", "H 0.141 -1.845 -0.138", "H 0.726 -1.098 -3.199", "H 0.683 0.004 -1.998", "H -0.898 1.590 -0.661", "H -2.067 0.030 0.312"], "intermediate 3": ["O 1.788 -2.242 -1.308", "Ge 0.495 -1.343 -0.456", "O -0.411 -2.782 0.192", "O 0.888 -0.604 1.139", "O 1.491 0.438 -1.259", "O 0.408 2.702 -0.464", "O -0.906 -0.699 -1.389", "O -1.976 1.501 0.012", "O -1.286 0.446 2.495", "H 2.483 -1.656 -1.648", "H 0.153 -3.348 0.740", "H 1.529 0.122 1.074", "H 1.486 0.469 -2.230", "H 1.100 1.318 -0.954", "H 0.794 3.021 0.367", "H -1.626 -1.353 -1.377", "H -1.696 0.739 -0.542", "H -0.501 2.375 -0.226", "H -1.862 1.167 0.932", "H -1.844 -0.278 2.816", "H -0.506 0.005 2.084"], "saddle 4": ["O 1.776 -2.214 -1.216", "Ge 0.468 -1.442 -0.278", "O -0.462 -2.762 0.508", "O 0.963 -0.654 1.247", "O 1.751 0.515 -1.098", "O 0.305 2.720 -0.492", "O -0.813 -0.688 -1.276", "O -1.996 1.412 0.241", "O -1.098 0.496 2.709", "H 1.697 -3.182 -1.157", "H -1.008 -3.253 -0.125", "H 1.619 0.043 1.088", "H 1.980 0.480 -2.039", "H 1.248 1.363 -0.965", "H 0.106 3.337 -1.212", "H -0.434 -0.088 -1.939", "H -1.753 0.631 -0.299", "H -0.570 2.334 -0.229", "H -1.783 1.130 1.161", "H -1.642 -0.204 3.101", "H -0.354 0.024 2.269"], "the products' complex": ["O 1.952 -1.196 0.492", "Ge 1.704 0.200 -0.569", "O 1.492 1.722 0.322", "O 3.231 0.264 -1.467", "O -0.961 1.293 1.523", "O -0.543 -1.410 1.676", "O -1.693 1.614 -1.116", "O 0.325 -0.083 -1.662", "O -1.339 -2.141 -0.813", "H 1.140 -1.363 1.029", "H 0.643 1.701 0.829", "H -1.330 1.699 2.322", "H -0.814 -1.990 2.403", "H -0.893 0.323 1.705", "H -0.709 -1.496 -1.212", "H -1.553 1.598 -0.140", "H -1.527 2.532 -1.379", "H -0.392 0.600 -1.535", "H 3.226 0.935 -2.168", "H -0.942 -1.788 0.850", "H -1.018 -3.013 -1.090"], "saddle 5": ["O -0.158 0.599 3.099", "Ge 0.389 0.298 1.394", "O 0.916 1.603 0.240", "O 2.155 0.093 1.957", "O 0.394 -1.510 0.821", "O -1.564 0.022 -1.970", "O -1.333 0.472 0.675", "O 0.648 1.577 -2.490", "O -0.448 -2.197 -1.337", "H -1.110 0.786 3.126", "H 1.850 1.808 0.406", "H 2.197 -0.334 2.825", "H 1.267 -1.910 0.967", "H -0.930 -1.363 -1.697", "H -0.838 0.582 -2.336", "H -1.948 -0.152 1.091", "H -1.567 0.269 -1.004", "H 0.762 1.631 -1.508", "H 0.477 2.487 -2.774", "H -1.119 -2.892 -1.234", "H -0.041 -1.869 -0.252"]}, "run_times": ["search by a learned potential (OrbMol-v2) plus a model of solvation, 2 runs (12 to 21 atoms): 287 to 992 s each on 16 vCPUs (AMD EPYC).", "convergence of saddles, with the descents to their ends, by B3LYP-D4 in C-PCM water, in PySCF, 7 runs (21 atoms): 260 to 427 s each on 8 vCPUs (AMD EPYC, Intel Xeon).", "relaxation of the lowest candidates by B3LYP-D4 in C-PCM water, in PySCF, 5 runs (21 atoms): 232 to 343 s each on 8 vCPUs (AMD EPYC, Intel Xeon).", "vibrations by B3LYP-D4 in C-PCM water, in PySCF, 10 runs (21 atoms): 301 to 701 s each on 16 vCPUs (AMD EPYC, Intel Xeon).", "def2-TZVPD single points in PySCF, in four functionals in SMD water, and in ωB97M-V also in C-PCM and a vacuum, 14 runs (3 to 21 atoms): 18 to 1,075 s each on 4 vCPUs (AMD EPYC, Intel Xeon).", "search by a learned potential (OrbMol-v2) plus a model of solvation, 2 runs (3 to 9 atoms): 10 to 198 s each on 4 vCPUs (AMD EPYC, Intel Xeon).", "relaxation of the lowest candidates by B3LYP-D4 in C-PCM water, in PySCF, 3 runs (3 to 12 atoms): 17 to 133 s each on 4 vCPUs (AMD EPYC, Intel Xeon).", "vibrations by B3LYP-D4 in C-PCM water, in PySCF, 3 runs (3 to 12 atoms): 7 to 235 s each on 4 vCPUs (AMD EPYC, Intel Xeon)."]}